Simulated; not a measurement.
{"formula": "FrNaHgSe2", "space_group": "Cmme", "property": "band gap", "method": {"name": "HSE06, without phonons or spin–orbit coupling, but for the values that name the coupling", "program": "dft", "known_error": "In our tests on 150 semiconductors to which it gave 1 to 4 eV, HSE06 missed the measured gap by 0.3 eV on average, and was up to about 1 eV too narrow in ionic ones."}, "notes": ["The change that spin–orbit coupling makes to the gap is from HSE06 made self-consistent with it.", "In our tests on 16 gaps under 4 eV, HSE06 with the coupling was 0.2 eV narrower than measured on average, and it can be 1 eV narrower in an ionic crystal.", "Coordinates of k are in the reciprocal axes of the conventional cell.", "The remaining notes are on the crystal's structure and ground state.", "Nearly all the compounds of Fr from which the hull is built are copies of like elements' compounds, so a missing competing phase is likelier than usual."], "values": {"band_gap_eV": 2.77, "gap_type": "indirect", "valence_top_at": "zone-boundary point k = (0, 0, 0.5)", "conduction_bottom_at": "Γ", "least_direct_gap_eV": 2.9, "least_direct_gap_at": "Γ", "band_gap_with_spin_orbit_eV": 2.71, "least_direct_gap_with_spin_orbit_eV": 2.85}, "structure": {"cell": {"a": 6.697, "b": 15.258, "c": 6.506}, "sites": [["Fr", "4g", 0, 0.25, 0.2624], ["Na", "4a", 0.25, 0, 0], ["Hg", "4d", 0, 0, 0.5], ["Se", "8m", 0, 0.116, 0.7601]], "relaxed_in": "r²SCAN+rVV10", "starting_structure": "a guess, made by putting other elements into another crystal's structure, with its cell estimated from like compounds, by learned potentials and a fit to DFT's volumes"}, "ground_state": {"method": "r²SCAN+rVV10", "program": "dft", "energy_above_hull_meV_per_atom": 0, "band_gap_eV": 2.25, "band_gap_with_spin_orbit_eV": 2.19, "magnetic_order": "none"}, "run_times": {"this_property": ["HSE06 single point with band energies, 2 runs (10 atoms): 29 s (3×3×3 k-mesh, bands at 2 k-points) and 43 s (36 k-points, bands at 6 k-points) on 32 vCPUs (Intel Xeon).", "HSE06+SOC single point with band energies (10 atoms, 3×3×3 k-mesh, bands at 2 k-points): 17 min on 32 vCPUs (Intel Xeon).", "Together these used 9.5 vCPU-hours."]}}